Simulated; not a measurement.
{"series": "Local modes of Sb_Si–C_i in silicon, by charge", "what_changes": "the charge", "about": "These values are gathered from the members' own records, and the series may have further members that aren't given here. A pair of members is compared in the methods that have both. The methods disagree on it if two put it in opposite orders, each by more than any stated margin, and it's otherwise too close to tell if one is within that margin. Signs are counted likewise. A percentage is null where the mean size is within the margin. Agreement between methods doesn't show that they're right.", "quantities": [{"quantity": "the harmonic wavenumber of the highest local vibrational mode of the defect's light atoms and their neighbours, in cm⁻¹", "methods_and_checks": ["Plane-wave PAW DFT in VASP, by finite displacements, in cells of 64 to 224 sites. Each method relaxes the defect itself, on one fixed lattice. A mode counts as local only outside the host's phonon bands, so a defect with none may still vibrate faster than one whose mode lies in a gap between them. Another method's value is for the mode that is highest in r²SCAN, though it may not be that method's own highest. It's r²SCAN's value times their ratio, which may be from a smaller cell or fewer k-points. A small v is a vacancy. For modes of heavier atoms, r²SCAN passed a check against 45 measured lines in semiconductors, with none in an oxide. It found no mode for one. Its harmonic values of the rest were 2.0% off on average and 9% at worst, and its changes between defects in one host were 8% off, with the right sign in 269 of the 270 that were over 3%. HSE06 was about 2% off, and PBEsol and RPBE 3 to 4% too low."], "members": [{"member": "-1", "note": "In r²SCAN it lies 97% above the host's phonon bands. The light atom with the largest share is C (83%), which is nearest to Si at 1.77 Å and Si at 1.79 Å.", "r²SCAN": 1021.0, "HSE06": 1028.0, "PBEsol": 995.0, "RPBE": 998.0}, {"member": "0", "note": "In r²SCAN it lies 96% above the host's phonon bands. The light atom with the largest share is C (82%), which is nearest to Si at 1.77 Å and Si at 1.77 Å.", "r²SCAN": 1018.0, "HSE06": 1024.0, "PBEsol": 997.0, "RPBE": 1002.0}, {"member": "+1", "note": "In r²SCAN it lies 90% above the host's phonon bands. The light atom with the largest share is C (81%), which is nearest to Si at 1.73 Å and Si at 1.77 Å.", "r²SCAN": 986.0, "HSE06": 993.0, "PBEsol": 977.0, "RPBE": 973.0}], "agreement": {"margin": 10.0, "all methods": {"on_each_member's_sign": {"agree": 3, "disagree": 0}, "on_each_pair's_order": {"agree": 2, "disagree": 0, "too_close_to_tell": 1}}, "HSE06 against r²SCAN": {"on_each_member's_sign": {"agree": 3, "disagree": 0}, "on_each_pair's_order": {"agree": 2, "disagree": 0, "too_close_to_tell": 1}, "mean_difference": 6.67, "mean_absolute_difference_as_percent_of_the_mean_size": 0.7, "mean_absolute_difference_in_changes_between_members_as_percent_of_their_mean_size": 2.9}, "PBEsol against r²SCAN": {"on_each_member's_sign": {"agree": 3, "disagree": 0}, "on_each_pair's_order": {"agree": 2, "disagree": 0, "too_close_to_tell": 1}, "mean_difference": -18.7, "mean_absolute_difference_as_percent_of_the_mean_size": 1.9, "mean_absolute_difference_in_changes_between_members_as_percent_of_their_mean_size": 48.6}, "RPBE against r²SCAN": {"on_each_member's_sign": {"agree": 3, "disagree": 0}, "on_each_pair's_order": {"agree": 2, "disagree": 0, "too_close_to_tell": 1}, "mean_difference": -17.3, "mean_absolute_difference_as_percent_of_the_mean_size": 1.7, "mean_absolute_difference_in_changes_between_members_as_percent_of_their_mean_size": 28.6}}}]}